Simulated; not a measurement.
{"formula": "Mg2IrIn3", "space_group": "P6_3/mmc", "property": "plasma frequency and Fermi velocity", "method": {"name": "r²SCAN", "program": "The DFT code and BoltzTraP2 26.3.1", "known_error": "In our tests on 28 metals, its plasma frequencies missed the measured ones by 13% in the median and were mostly too high, most of all in the magnets Fe and FeSn, at 1.7 and 2.6 times the measured."}, "notes": ["BoltzTraP2 interpolated the bands from 448 irreducible k-points. The sums over the Fermi surface are at 300 K, without spin–orbit coupling. The plasma frequency is Drude's, unscreened. All electrons are taken to have one mean free path λ, which isn't calculated. Correlations that make electrons heavier are left out."], "values": {"plasma_frequency_eV": 4.87, "rms_fermi_velocity_1e5_m_per_s": 7.01, "resistivity_times_mean_free_path_1e-16_ohm_m2": 15.3, "lowest_plasma_frequency_eV": 4.8, "highest_plasma_frequency_eV": 5.01, "resistivity_times_mean_free_path_along_best_axis_1e-16_ohm_m2": 14.8, "resistivity_times_mean_free_path_along_worst_axis_1e-16_ohm_m2": 15.6}, "structure": {"cell": {"a": 5.749, "c": 8.79}, "sites": [["Mg", "4f", "1/3", "2/3", 0.0558], ["Ir", "2a", 0, 0, 0], ["In", "6h", 0.8327, 0.6654, 0.25]], "relaxed_in": "r²SCAN", "starting_structure": "a guess, made by putting other elements into a known structure and scaling its cell"}, "ground_state": {"method": "r²SCAN", "program": "dft", "energy_above_hull_meV_per_atom": 172, "magnetic_order": "none"}, "notes_on_the_results": {"notes": ["The plasma frequency is 4.80 eV in the ab plane and 5.01 along c, with a root mean square of 4.87. On their own k-mesh, these sums have 0.39 states per eV and atom at the Fermi level.", "The resistivity times λ is 15.6 × 10⁻¹⁶ Ω m² in the ab plane and 14.8 along c, with a harmonic mean of 15.3."]}, "run_times": {"this_property": ["r²SCAN single point with band energies (12 atoms, 245 k-points, bands at 40 k-points): 13 s on 4 vCPUs (AMD EPYC).", "r²SCAN single point with band energies, 6 runs (12 atoms, 245 k-points): from 9 s (bands at 95 k-points) to 27 s (bands at 320 k-points) on 16 vCPUs (AMD EPYC), summing to 1.8 min.", "BoltzTraP2, band interpolation and Boltzmann transport, 4 runs (12 atoms, 7 bands): from 12 s (180 irreducible k-points) to 14 s (448 irreducible k-points) on 4 vCPUs (AMD EPYC), summing to 52 s.", "Together these used 34 vCPU-minutes."]}}